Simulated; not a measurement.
{"property": "cleavage with guests", "host": "Mo", "host_structure": "bcc", "plane": "(1 0 0)", "guest": "Sn on Mo sites", "coverage": "2.52 per nm², which is 1 in 4 of the plane's own cells", "series": ["The cleavage of bcc Mo on (1 0 0), with guests on Mo sites, 1 in 4 cells", "The cleavage of bcc Mo on (1 0 0), with Sn on Mo sites"], "definition": "The guests lie in an ordered sheet at the cut. The work of separation is the energy to part the crystal at a cut, per unit area, and so is the sum of the two new faces' energies. The rigid one moves the two sides apart with no atom relaxed, and the traction is its slope with the opening. The relaxed work's change for each guest is the guest's energy on the new face less that in the crystal, which is the segregation energy in Rice and Wang's theory of embrittlement. A negative one weakens the crystal. The number of guests is fixed, as in a fast fracture, and every cell is neutral. The relaxed work takes them from their lowest form in the crystal to their lowest on a face, and the rigid one parts the crystal as it has relaxed around them. The rigid values are those of one cut. The cut one layer further along, or one that leaves the guests on the other half, can be weaker. Other defects of the same atoms in the crystal, such as an interstitial guest beside a vacancy, weren't searched, and may be lower. The z axis is the plane's normal, so a slab's upper face is (1 0 0).", "method": "r²SCAN in VASP 6.6.1 (a patched build), on 40 sites that are 15.8 Å thick, in a cell of 6.30 × 6.30 Å, with about 12.5 Å of vacuum once they're apart. The learned potential PET-MAD ranked the plane's cuts, of which r²SCAN's lowest was taken, and searched the clean faces for a reconstruction in this cell. It then relaxed the guest from the faces' outermost Mo sites, and from each sort of Mo site in the crystal, in 22 relaxations. r²SCAN relaxed the lowest forms, and every value and structure here is DFT's. In the crystal the plane's lattice and the cell's lean were held, and its height relaxed on the coarser mesh, so the traction at no opening isn't quite zero. The guest was given no moment of its own in its relaxations. In the guest's relaxations, the host's own atoms were given moments only on a face whose clean form has some. Proposed forms in which a layer peels off, or a whole dense plane of a clean face slides onto other sites, were left out, since in a metastable crystal they begin another phase. The slab's middle, with 8 of its atoms, was held as in the crystal. The rest was relaxed on 18 k-points, and the energy is on 49 k-points, with Methfessel–Paxton smearing of 0.16 eV and, where its faces differ, a dipole correction. A relaxation had that only if the slab has a gap and its two vacuum levels differ by over 1 eV. The closed cell has the same points in the plane, and its cut was opened by lengthening its third vector, with fewer points along that as it opens, which can move the curve's tail by up to 3% of the work. All values are from plane waves to 600 eV and the PAW datasets Mo_sv_GW and Sn_d_GW. Stresses were corrected for the basis's Pulay stress. Moments, parallel on each face, were tried on any d elements among the atoms that lose bonds. A magnetic state is given if it's over 4 meV lower, so where moments are just setting in, a traction can be too high by a few per cent of the peak. PBEsol, RPBE and r²SCAN+rVV10 repeated the key energies, and the traction at r²SCAN's peak, as single points on its structures, strained to their own lattices, but for r²SCAN+rVV10, which is on r²SCAN's. The other functionals had the starting moments of r²SCAN's magnetic states, and tried no others. Bader's charges are from critic2. Neighbours are listed out to 3.33 Å, or to 1.22 times the nearest one's distance if that is more, and gaps are those on the k-mesh. There is no spin–orbit coupling, zero-point motion or temperature.", "known_errors": "On the cases calculated so far, the main method missed its check against published measurements, most of them taken from abstracts or at second hand: against solutes' measured enthalpies of segregation to elements' surfaces, the sign was right in 63 of 69. The size was off by 85% (0.33 eV) at the median of 30, and typically 1.7 times the measured one, and the order was right in 87% of the pairs whose measurements differ by over 30%. In a few tests, a finer k-mesh, a thicker slab or single points in a second code, our DFT code, moved a guest's change in the relaxed work by about 0.01 eV, or under 1% of its cell's work. A harder search of 9 random cases moved none by over 0.01 eV. Those forms are included, but a face, or a guest on a site, may have a lower one too. The changes in the rigid work and the traction depend far more on the guest's form, and on how it lies to the cut: with N in AlN, two equally low forms give the first as 0.0 and −1.0 eV. ", "doubts": ["Some of these results are doubtful; see the notes after them."], "change_in_the_relaxed_work_eV_per_guest": {"r2SCAN": -2.92, "PBEsol": -2.93, "RPBE": -2.85, "r2SCAN+rVV10": -2.94}, "agreement_on_that_change": "The methods agree on the sign. They span 0.09 eV, or 3% of their mean size.", "change_in_the_relaxed_work_percent": {"r2SCAN": -17.3, "PBEsol": -16.9, "RPBE": -19.0, "r2SCAN+rVV10": -15.8}, "change_in_the_rigid_work_eV_per_guest": {"r2SCAN": -2.8, "PBEsol": -2.71, "RPBE": -2.66, "r2SCAN+rVV10": -2.83}, "change_in_the_peak_traction_percent": {"r2SCAN": -13.2, "PBEsol": -12.4, "RPBE": -13.7, "r2SCAN+rVV10": -12.8}, "agreement_on_the_traction's_change": "The methods agree on the sign. They span 1.3 percentage points, or 10% of their mean size.", "relaxed_work_of_separation_J_per_m2": {"with_guests": {"r2SCAN": 5.63, "PBEsol": 5.88, "RPBE": 4.82, "r2SCAN+rVV10": 6.3}, "clean": {"r2SCAN": 6.81, "PBEsol": 7.08, "RPBE": 5.96, "r2SCAN+rVV10": 7.48}}, "peak_traction_GPa": {"with_guests": {"r2SCAN": 37.2, "PBEsol": 37.0, "RPBE": 32.1, "r2SCAN+rVV10": 38.9}, "clean": {"r2SCAN": 42.9, "PBEsol": 42.2, "RPBE": 37.1, "r2SCAN+rVV10": 44.6}}, "cut": {"bonds_broken_in_the_cell": "16 Mo–Mo of 2.73 Å, 8 Mo–Mo of 3.15 Å", "outermost_atoms": "4 Mo on both faces", "gap_between_its_atomic_planes_ang": 1.58}, "perfect_crystal_r2SCAN": {"space_group": "Im-3m (229)", "conventional_cell_to_which_the_indices_refer": {"a_ang": 3.151}, "atoms": [{"element": "Mo", "neighbours_ang": "8 Mo at 2.729, 6 Mo at 3.151", "bader_charge_e": 0.0}]}, "guest_in_the_crystal_r2SCAN": {"distance_from_the_cut's_middle_ang": 0.82, "neighbours_ang": "8 Mo at 2.801, 6 Mo at 3.153", "bader_charge_e": -0.22, "expansion_along_the_normal_on_the_coarser_mesh_ang": 0.07, "that_on_the_finer_mesh_estimated_from_its_remaining_stress_ang": 0.05, "starts_on_the_coarser_mesh": [{"start": "one of the search's", "ended": "as the one given"}], "structure": {"cell_ang": [[6.303, 0.0, 0.0], [0.0, 6.303, 0.0], [0.0, 0.0, 15.831]], "atoms_ang": ["Mo 1.541 -1.541 0.839", "Mo 3.151 -3.151 2.364", "Mo 4.727 -4.727 3.973", "Mo 6.303 -6.303 5.535", "Mo 7.878 -7.878 7.124", "Mo 9.454 -9.454 8.714", "Mo 11.030 -11.030 10.275", "Mo 12.606 -12.606 11.850", "Mo 14.146 -14.146 13.409", "Mo 1.541 1.541 0.839", "Mo 3.151 0.000 2.401", "Mo 4.727 -1.576 3.973", "Mo 6.303 -3.151 5.549", "Mo 7.878 -4.728 7.124", "Mo 9.454 -6.303 8.698", "Mo 11.030 -7.878 10.275", "Mo 12.606 -9.454 11.846", "Mo 14.146 -11.065 13.409", "Mo 15.757 -12.606 15.039", "Mo 4.762 -1.541 0.839", "Mo 6.303 -3.151 2.401", "Mo 7.878 -4.727 3.973", "Mo 9.454 -6.303 5.549", "Mo 11.030 -7.878 7.124", "Mo 12.606 -9.454 8.698", "Mo 14.181 -11.030 10.275", "Mo 15.757 -12.606 11.846", "Mo 17.367 -14.146 13.409", "Mo 18.908 -15.757 15.039", "Mo 4.762 1.541 0.839", "Mo 6.303 0.000 2.398", "Mo 7.878 -1.576 3.973", "Mo 9.454 -3.151 5.534", "Mo 11.030 -4.728 7.124", "Mo 12.606 -6.303 8.713", "Mo 14.181 -7.878 10.275", "Mo 15.757 -9.454 11.883", "Mo 17.367 -11.065 13.409", "Mo 18.908 -12.606 15.039", "Sn 15.757 -15.757 15.039"]}}, "guest_on_a_face_r2SCAN": {"face": "upper", "height_over_the_host's_outermost_atom_ang": 0.51, "neighbours_ang": "4 Mo at 2.938, 4 Mo at 3.192, 1 Mo at 3.461", "bader_charge_e": -0.27, "work_function_eV": {"upper_face": 3.82, "lower_face": 3.97}, "starts_on_the_coarser_mesh": [{"start": "one of the search's", "ended": "as the one given"}], "structure": {"cell_ang": [[6.303, 0.0, 0.0], [0.0, 6.303, 0.0], [0.0, 0.0, 26.7]], "atoms_ang": ["Mo 1.745 -1.399 6.361", "Mo 3.140 -3.163 7.792", "Mo 4.729 -4.725 9.407", "Mo 6.299 -6.306 10.958", "Mo 7.879 -7.879 12.553", "Mo 9.454 -9.454 14.128", "Mo 11.026 -11.027 15.728", "Mo 12.605 -12.606 17.226", "Mo 14.159 -14.157 18.904", "Mo 1.402 1.402 6.359", "Mo 3.160 0.008 7.795", "Mo 4.725 -1.578 9.408", "Mo 6.302 -3.153 10.957", "Mo 7.879 -4.727 12.553", "Mo 9.454 -6.303 14.128", "Mo 11.028 -7.881 15.727", "Mo 12.607 -9.453 17.251", "Mo 14.159 -11.052 18.905", "Mo 15.757 -12.602 20.270", "Mo 4.556 -1.747 6.365", "Mo 6.311 -3.143 7.795", "Mo 7.877 -4.729 9.406", "Mo 9.453 -6.304 10.957", "Mo 11.030 -7.879 12.553", "Mo 12.606 -9.454 14.128", "Mo 14.187 -11.025 15.728", "Mo 15.758 -12.604 17.251", "Mo 17.357 -14.157 18.905", "Mo 18.912 -15.757 20.270", "Mo 4.904 1.745 6.361", "Mo 6.293 -0.010 7.795", "Mo 7.881 -1.574 9.407", "Mo 9.452 -3.154 10.953", "Mo 11.030 -4.727 12.553", "Mo 12.606 -6.303 14.128", "Mo 14.184 -7.883 15.728", "Mo 15.757 -9.454 17.318", "Mo 17.358 -11.053 18.904", "Mo 18.907 -12.607 20.235", "Sn 15.758 -15.756 20.779"]}}, "clean_slab_r2SCAN": {"work_function_eV": 3.97, "largest_move_from_the_crystal's_sites_ang": 0.27, "gain_over_the_plane's_own_cell_by_reconstructing_J_per_m2": 0.15}, "rigid_opening_with_guests_r2SCAN": {"columns": ["opening_ang", "energy_J_per_m2", "traction_GPa", "largest_moment_muB"], "rows": ["0 | 0.0 | 0.57 | –", "0.25 | 0.408 | 27.3 | –", "0.45 | 1.048 | 35.4 | –", "0.65 | 1.781 | 37.2 | –", "0.9 | 2.683 | 34.4 | –", "1.4 | 4.152 | 24.1 | –", "2.2 | 5.477 | 10.7 | 0.5", "apart | 6.444 | – | 0.52"]}, "rigid_opening_clean_r2SCAN": {"columns": ["opening_ang", "energy_J_per_m2", "traction_GPa", "largest_moment_muB"], "rows": ["0 | 0.0 | -0.46 | –", "0.25 | 0.418 | 31.0 | –", "0.45 | 1.153 | 40.9 | –", "0.65 | 2.0 | 42.9 | –", "0.9 | 3.052 | 40.6 | –", "1.4 | 4.792 | 29.3 | –", "2.2 | 6.391 | 12.4 | 0.62", "apart | 7.573 | – | 0.74"]}, "notes_on_the_results": {"doubts": ["From either of two starts, a single point for PBEsol's value kept under half the moments of the state that it repeats, so it may be another magnetic state's.", "From either of two starts, a single point for RPBE's value kept under half the moments of the state that it repeats, so it may be another magnetic state's.", "r²SCAN gave the host's atoms at the faces moments of up to 0.74 μB, though the crystal isn't a magnet. It tends to overstate metals' magnetism."]}, "run_times": ["r²SCAN relaxation of the crystal, in VASP (1 atoms): 178 s on 16 vCPUs (AMD EPYC).", "a search of cuts and their faces on the learned potential PET-MAD (10 atoms): 68 s on 16 vCPUs (Intel Xeon).", "r²SCAN relaxation of a slab, in VASP (10 atoms): 504 s on 16 vCPUs (AMD EPYC).", "r²SCAN trial of moments, in VASP (10 atoms): 2,384 s on 16 vCPUs (AMD EPYC).", "r²SCAN relaxation of a slab, from a shake, in VASP (10 atoms): 1,091 s on 16 vCPUs (AMD EPYC).", "a search of faces in a wider cell on the learned potential PET-MAD (40 atoms): 252 s on 16 vCPUs (Intel Xeon).", "r²SCAN relaxation of a slab, in VASP, 3 runs (40 atoms): 1,081 to 6,332 s each on 32 vCPUs (AMD EPYC).", "r²SCAN trial of moments, in VASP (40 atoms): 6,161 s on 32 vCPUs (AMD EPYC).", "r²SCAN relaxation of a slab, from a shake, in VASP (40 atoms): 6,433 s on 32 vCPUs (AMD EPYC).", "a search of a guest's sites on the learned potential PET-MAD (40 atoms): 66 s on 16 vCPUs (Intel Xeon).", "r²SCAN single point of the closed cell, in VASP, 3 runs (40 atoms): 1,000 to 2,283 s each on 32 vCPUs (AMD EPYC).", "r²SCAN single point of a slab, in VASP, 4 runs (40 atoms): 3,128 to 8,429 s each on 32 vCPUs (AMD EPYC, Intel Xeon).", "r²SCAN single point of a partly opened cut, in VASP, 12 runs (40 atoms): 1,356 to 11,301 s each on 32 vCPUs (AMD EPYC, Intel Xeon).", "PBEsol relaxation of the crystal, in VASP (1 atoms): 78 s on 16 vCPUs (AMD EPYC).", "PBEsol single point of the closed cell, in VASP, 2 runs (40 atoms): 855 to 1,119 s each on 32 vCPUs (AMD EPYC, Intel Xeon).", "PBEsol single point of a slab, in VASP, 6 runs (40 atoms): 1,994 to 5,272 s each on 32 vCPUs (AMD EPYC).", "PBEsol single point of a partly opened cut, in VASP, 2 runs (40 atoms): 907 to 1,377 s each on 32 vCPUs (AMD EPYC, Intel Xeon).", "RPBE relaxation of the crystal, in VASP (1 atoms): 36 s on 16 vCPUs (AMD EPYC).", "RPBE single point of the closed cell, in VASP, 2 runs (40 atoms): 942 to 995 s each on 32 vCPUs (AMD EPYC, Intel Xeon).", "RPBE single point of a slab, in VASP, 6 runs (40 atoms): 1,734 to 8,727 s each on 32 vCPUs (AMD EPYC, Intel Xeon).", "RPBE single point of a partly opened cut, in VASP, 2 runs (40 atoms): 847 to 1,234 s each on 32 vCPUs (AMD EPYC).", "r²SCAN+rVV10 single point of the closed cell, in VASP, 2 runs (40 atoms): 1,224 to 1,503 s each on 32 vCPUs (AMD EPYC).", "r²SCAN+rVV10 single point of a slab, in VASP, 4 runs (40 atoms): 1,966 to 6,520 s each on 32 vCPUs (AMD EPYC).", "r²SCAN+rVV10 single point of a partly opened cut, in VASP, 2 runs (40 atoms): 1,623 to 2,162 s each on 32 vCPUs (AMD EPYC, Intel Xeon).", "r²SCAN relaxation of the crystal with its guest, in VASP (40 atoms): 2,930 s on 32 vCPUs (AMD EPYC)."]}